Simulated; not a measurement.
{"title": "Electromigration barriers: the divacancy in Al3Zr", "crystal": {"formula": "Al3Zr", "structure": "D023", "space group": "I4/mmm (139)", "r²SCAN conventional cell's edges in Å, and its angles": [4.002, 4.002, 17.224, 90.0, 90.0, 90.0]}, "method": "Plane-wave PAW DFT in our DFT code, in a periodic cell of 128 sites, at the perfect crystal's lattice at 0 K, with no spin–orbit coupling or zero-point energy. The learned potential PET-MAD proposed the starting structures, and gives none of the values. Structures and vibrations are r²SCAN's, without spin, with 0.25 eV of Gaussian smearing and k-points about 0.22 Å⁻¹ apart. Energies are single points on an interpolated mesh that is three times as fine, extrapolated from 0.15 eV of smearing to none, each with a search for lower electronic and magnetic states at 0.36 Å⁻¹. PBEsol and RPBE take those structures, scaled to their own volumes of the crystal. The smooth cutoff's middle is 360 eV in r²SCAN and 360 eV in the others. Each energy is corrected to zero pressure, by r²SCAN's stress and bulk modulus. The vibrations of form 2 and the saddle of hop 3 were run separately, in 16 minutes on an H100, and aren't among its listed runs.", "lab_check": "This method missed its lab check. The main method differed from the measured values of 12 energies of vacancies' formation and migration by 12% on average; 5 elements' activation energies of self-diffusion by 3% on average; 5 elements' diffusion coefficients at high temperatures by a factor of 6.9 on average (all too low); 7 tracers' activation energies in compounds by 27% on average (5 too high); and 4 tracers' diffusion coefficients in compounds by a factor of 110 on average (all too low). Those are in Al, Co, Cu, Mo, MoSi2, Ni2Si, Ni3Al, NiAl, TiAl and W, and we found no firm value for Ru, Rh or Ir. Only the compounds' tracers were outside our limits. Compounds were taken as exactly stoichiometric, though a slight excess of one element can move their energies by more than these misses.", "our_tests": "In r²SCAN, in five or six crystals of high symmetry, cells of over twice the size moved 24 single defects' formation energies by 2% on average (0.13 eV at most), and 10 vacancies' barriers by 2% (0.08 eV). One of those cells' 9 searches for an interstitial missed its lowest form, by 0.2 eV. Denser k-points moved such energies by under 1% on average, and prefactors by up to threefold. A second search, on another potential, repeated 20 of 20 defects' barriers, and VASP's single points differed on 13 by under 1% on average (0.04 eV at most). A search can still miss a lower form or route. ", "about": "As this defect travels it carries 1 Al atom the other way and 1 Zr atom the other way. A migration barrier is the highest saddle of the lowest route found on which the defect advances without end, over the lowest form that has the same atoms, which needn't lie on that route. How much it carries depends on its number too, so the activation energy adds its formation energy, with atoms taken from or given to the bulk. That is an effective energy at 300 °C, with the chemical potentials that the bulk's single defects set at the exact composition. Rates are from classical harmonic transition-state theory, with the forms in equilibrium with each other, and are poor for barriers under about 0.15 eV. All methods use r²SCAN's vibrations of all the free atoms, in which any mode under 1.0 THz counts as that, but for a saddle's unstable one. Diffusion is that of a walk on the listed hops. A hop with no prefactor of its own takes that of r²SCAN's limiting one, and a form with no vibrations of its own takes the entropy of r²SCAN's lowest. The walk's count of parallel paths can be threefold off. The temperatures stand for a working chip, an accelerated test and the hottest step in making its wiring, at zero pressure. The current's force isn't calculated here. Lengths are in Å, volumes in Å³, charges in e and moments in μB. Bader charges are rough, and are left out where the program found their basins unstable.", "search": {"about": "The potential tried hops of near atoms of either element into an empty site, and of two in a chain where one alone fell back. The defect had to stay within about 5 Å across, with at most three further misplaced atoms or empty sites. It sought no saddle over 7 eV. r²SCAN screened the likely hops by single points, and refined the lowest routes by climbing-image elastic bands.", "on the potential": {"forms": 269, "elastic bands": 757}, "in r²SCAN": {"single points": 46, "relaxations": 10, "elastic bands": 8}}, "effective formation energy of its lowest form, eV": {"r²SCAN": 3.06, "PBEsol": 3.1, "RPBE": 2.71, "spread": "0.39 eV, or 13% of their mean size"}, "binding energy of form 1 against its parts far apart (Al vacancy and Zr vacancy), in eV, positive if bound": {"r²SCAN": 0.12, "PBEsol": 0.1, "RPBE": 0.1}, "supercell": [[8.0032, -8.0032, 0.0], [-8.0032, -8.0032, 0.0], [0.0, 0.0, -17.2244]], "perfect crystal, in r²SCAN": {"Al": {"mean Bader charge": -0.28, "mean Bader volume": 17.48}, "Zr": {"mean Bader charge": 0.82, "mean Bader volume": 16.5}}, "forms, with energies over each method's lowest": [{"form": 1, "energy, eV": {"r²SCAN": 0.0, "PBEsol": 0.0, "RPBE": 0.0}, "in r²SCAN": {"parts": [{"part": "Al vacancy", "site's multiplicity and symmetry": "4, 4mm", "neighbours": {"Zr": "4 at 2.84", "Al": "4 at 2.90, 4 at 2.93"}, "neighbours in the perfect cell": {"Zr": "4 at 2.83", "Al": "4 at 2.93, 4 at 2.95"}, "neighbours' mean Bader charges": {"Zr": 0.9, "Al": -0.31}}, {"part": "Zr vacancy", "neighbours": {"Al": "4 at 2.70, 4 at 2.79, 4 at 3.05"}, "neighbours in the perfect cell": {"Al": "4 at 2.83, 4 at 2.86, 4 at 3.02"}, "neighbours' mean Bader charges": {"Al": -0.23}}], "the parts' distances from each other": [4.41], "structure": {"elements, in order": "Al95Zr31", "positions": [[-0.0535, -10.0039, -8.569], [-2.001, -8.0566, -8.5692], [0.0224, -10.0039, -4.2877], [-2.0008, -7.9806, -4.2876], [-2.0009, -10.0041, -15.0395], [1.994, -12.0034, -0.0122], [-0.0239, -10.0041, -0.0361], [1.9994, -12.0041, -12.9165], [0.0065, -10.004, -12.919], [-0.0084, -11.9964, -10.7521], [-0.0956, -11.9093, -6.4498], [3.9979, -10.004, -8.6158], [1.9853, -8.0124, -8.5969], [3.9979, -10.004, -4.3012], [2.0003, -7.9964, -4.3136], [1.9729, -10.0041, -2.1938], [1.9968, -10.0041, -15.0732], [-3.9924, -6.0179, -8.5969], [1.9851, -11.9955, -8.5968], [-4.0085, -6.0028, -4.3136], [2.0003, -12.0117, -4.3136], [-6.0024, -6.0024, -2.1639], [-6.0024, -6.0024, -15.0602], [-2.0009, -8.0272, -0.036], [-4.0001, -6.0093, -0.0123], [-2.0008, -7.9967, -12.919], [-4.0009, -6.0038, -12.9165], [-3.9932, -8.0115, -10.7523], [-3.9061, -8.0987, -6.45], [-0.0091, -6.018, -8.5969], [-2.0008, -4.0053, -8.6158], [0.007, -6.0031, -4.3136], [-2.0007, -4.0054, -4.3012], [-2.0009, -6.0305, -2.1938], [-2.0008, -6.0066, -15.0732], [1.994, -8.005, -0.0122], [-0.0016, -6.0095, -0.0122], [1.9995, -8.004, -12.9165], [-0.0008, -6.0039, -12.9164], [-0.0084, -8.0115, -10.7519], [-0.0956, -8.0987, -6.4504], [4.0109, -5.9868, -8.5969], [2.0164, -3.9925, -8.5969], [3.9946, -6.0021, -4.3136], [2.0013, -4.0087, -4.3136], [2.0008, -6.0027, -2.1635], [2.0008, -6.0026, -15.0601], [6.0025, -8.0015, -0.0058], [4.003, -5.9957, -0.0122], [6.0025, -7.9993, -12.9151], [4.0024, -6.0011, -12.9165], [4.0008, -8.0023, -10.7717], [3.9962, -7.9978, -6.4272], [-0.0092, -13.9899, -8.5968], [-2.0008, -11.9514, -8.5691], [0.0069, -14.0052, -4.3136], [-2.0009, -12.0277, -4.2876], [6.0025, -5.9746, -2.1936], [6.0024, -5.9986, -15.0732], [-2.0008, -4.0036, -0.0058], [3.9998, -10.0041, -0.0058], [-2.0008, -4.0056, -12.9152], [3.9976, -10.0041, -12.9151], [-4.0025, -4.0024, -10.7715], [-4.007, -4.007, -6.4274], [0.0038, -2.0008, -8.6159], [6.0024, -7.9995, -8.6159], [0.0038, -2.0009, -4.3012], [6.0026, -7.9995, -4.3011], [-2.0007, -2.0009, -2.1808], [-2.0007, -2.0009, -15.0588], [2.0076, -4.0002, -0.0122], [0.0019, -2.001, -0.0058], [2.0022, -4.001, -12.9165], [0.004, -2.0009, -12.9152], [0.001, -4.0025, -10.7717], [0.0055, -4.0071, -6.4272], [-3.9481, -10.0041, -8.5691], [-5.9867, -8.0124, -8.5969], [-4.0242, -10.0042, -4.2876], [-6.0019, -7.9964, -4.3136], [2.0286, -2.001, -2.1938], [2.0047, -2.001, -15.0731], [-2.0009, -11.9812, -0.0361], [-3.9778, -10.0042, -0.036], [-2.0008, -12.0114, -12.919], [-4.0081, -10.0041, -12.9191], [4.0101, -3.9932, -10.7521], [4.0971, -3.9061, -6.4504], [-5.9956, -8.0049, -0.0122], [-0.0015, -13.9988, -0.0122], [-6.0011, -8.0039, -12.9164], [-0.0007, -14.0043, -12.9165], [0.0009, 0.0009, -10.7714], [0.0055, 0.0055, -6.4277], [-2.0008, -10.004, -10.6711], [-0.0034, -12.0015, -15.1899], [0.0079, -12.0128, -2.0548], [2.001, -10.004, -6.5667], [2.0026, -10.0039, -10.6574], [-6.0024, -6.0024, -6.5722], [-6.0024, -6.0023, -10.6342], [-3.9983, -8.0067, -15.1899], [-4.0098, -7.9954, -2.0548], [-2.0008, -6.0022, -6.5667], [-2.0008, -6.0005, -10.6574], [-0.0034, -8.0067, -15.19], [0.0079, -7.9954, -2.0547], [2.0008, -6.0025, -6.5722], [2.0009, -6.0024, -10.6343], [4.0007, -8.0024, -15.1895], [4.0051, -8.0067, -2.0394], [6.0024, -6.0026, -6.5666], [6.0025, -6.0042, -10.6574], [-4.0026, -4.0027, -15.1895], [-3.9982, -3.9983, -2.0394], [-2.0007, -2.0008, -6.5814], [-2.0008, -2.0008, -10.6576], [0.001, -4.0028, -15.1895], [-0.0034, -3.9985, -2.0394], [2.0006, -2.0008, -6.5667], [1.999, -2.0008, -10.6574], [4.0049, -3.9984, -15.1899], [3.9935, -4.0099, -2.0547], [0.0011, 0.001, -15.1895], [-0.0033, -0.0035, -2.0394]]}}}, {"form": 2, "energy, eV": {"r²SCAN": 0.07, "PBEsol": 0.07, "RPBE": 0.1}, "in r²SCAN": {"parts": [{"part": "Al vacancy", "site's multiplicity and symmetry": "4, 4mm"}, "Zr vacancy"], "the parts' distances from each other": [2.83], "its vibrations' entropy over form 1's, with thermal expansion, in k": 0.4, "its share of these defects at 300 °C": 0.57}}, {"form": 3, "energy, eV": {"r²SCAN": 0.34, "PBEsol": 0.25, "RPBE": 0.32}, "in r²SCAN": {"parts": [{"part": "Al vacancy", "site's multiplicity and symmetry": "4, mmm."}, "Zr vacancy"], "the parts' distances from each other": [2.86]}}, {"form": 4, "energy, eV": {"r²SCAN": 0.49, "PBEsol": 0.4, "RPBE": 0.45}, "in r²SCAN": {"parts": [{"part": "Al vacancy", "site's multiplicity and symmetry": "4, -4m2"}, "Zr vacancy"], "the parts' distances from each other": [3.02]}}, {"form": 5, "energy, eV": {"r²SCAN": 0.77, "PBEsol": 0.74, "RPBE": 0.72}, "in r²SCAN": {"parts": ["Zr vacancy", "Zr vacancy", {"part": "Zr on Al's site", "site's multiplicity and symmetry": "4, 4mm"}], "the parts' distances from each other, from an antisite's lattice site": [4.0, 2.83, 2.83]}}, {"form": 6, "energy, eV": {"r²SCAN": 1.11, "PBEsol": 1.05, "RPBE": 1.02}, "in r²SCAN": {"parts": ["Zr vacancy", "Zr vacancy", {"part": "Zr on Al's site", "site's multiplicity and symmetry": "4, 4mm"}], "the parts' distances from each other, from an antisite's lattice site": [5.66, 2.83, 2.83]}}, {"form": 7, "energy, eV": {"r²SCAN": 1.88, "PBEsol": 1.77, "RPBE": 1.68}, "in r²SCAN": {"parts": ["Zr vacancy", "Zr vacancy", {"part": "Zr on Al's site", "site's multiplicity and symmetry": "4, -4m2"}], "the parts' distances from each other, from an antisite's lattice site": [5.33, 3.02, 3.02]}}, {"form": 8, "energy, eV": {"r²SCAN": 2.45, "PBEsol": 2.22, "RPBE": 2.22}, "in r²SCAN": {"parts": [{"part": "Al vacancy", "site's multiplicity and symmetry": "4, mmm."}, {"part": "Al vacancy", "site's multiplicity and symmetry": "4, -4m2"}, "Al on Zr's site"], "the parts' distances from each other, from an antisite's lattice site": [5.15, 2.86, 3.02]}}, {"form": 9, "energy, eV": {"r²SCAN": 2.73, "PBEsol": 2.54, "RPBE": 2.44}, "in r²SCAN": {"parts": ["Zr vacancy", "Zr vacancy", {"part": "Zr on Al's site", "site's multiplicity and symmetry": "4, mmm."}], "the parts' distances from each other, from an antisite's lattice site": [4.09, 2.86, 2.86]}}], "hops, with energies likewise": [{"hop": 1, "from form": 2, "to form": 2, "moves": ["Al goes 3.7 Å along about ⟨100⟩, from Al's site to Al's site"], "saddle, eV": {"r²SCAN": 1.44, "PBEsol": 1.36, "RPBE": 1.33}}, {"hop": 2, "from form": 2, "to form": 5, "moves": ["Zr goes 2.66 Å, from Zr's site to Al's site"], "saddle, eV": {"r²SCAN": 2.23, "PBEsol": 2.13, "RPBE": 2.05}, "r²SCAN Vineyard prefactor from form 1, THz": 57.0}, {"hop": 3, "from form": 2, "to form": 6, "moves": ["Zr goes 2.89 Å along about ⟨1-10⟩, from Zr's site to Al's site"], "saddle, eV": {"r²SCAN": 2.36, "PBEsol": 2.22, "RPBE": 2.14}, "r²SCAN Vineyard prefactor from form 1, THz": 61.0}, {"hop": 4, "from form": 3, "to form": 8, "moves": ["Al goes 2.8 Å, from Al's site to Zr's site"], "saddle, eV": {"r²SCAN": 2.51, "PBEsol": 2.26, "RPBE": 2.25}}, {"hop": 5, "from form": 4, "to form": 3, "moves": ["Al goes 4.19 Å along about ⟨001⟩, from Al's site to Al's site"], "saddle, eV": {"r²SCAN": 2.54, "PBEsol": 2.33, "RPBE": 2.31}}, {"hop": 6, "from form": 8, "to form": 4, "moves": ["Al goes 2.91 Å, from Zr's site to Al's site"], "saddle, eV": {"r²SCAN": 2.72, "PBEsol": 2.48, "RPBE": 2.47}}, {"hop": 7, "from form": 4, "to form": 7, "moves": ["Zr goes 2.94 Å, from Zr's site to Al's site"], "saddle, eV": {"r²SCAN": 2.69, "PBEsol": 2.52, "RPBE": 2.43}}, {"hop": 8, "from form": 3, "to form": 9, "moves": ["Zr goes 2.66 Å, from Zr's site to Al's site"], "saddle, eV": {"r²SCAN": 2.96, "PBEsol": 2.78, "RPBE": 2.7}, "r²SCAN Vineyard prefactor from form 1, THz": 270.0}], "directions": {"in the basal plane": {"the hops in one period of r²SCAN's route, each in some orientation and sense": [2, 2, 1], "limiting hop": {"r²SCAN": 2, "PBEsol": 2, "RPBE": 2}, "migration barrier, eV": {"r²SCAN": 2.23, "PBEsol": 2.13, "RPBE": 2.05, "spread": "0.19 eV, or 9% of their mean size"}, "form 1 isn't on this route, whose barrier from its own lowest form is, in eV": {"r²SCAN": 2.16, "PBEsol": 2.05, "RPBE": 1.95}, "activation energy, with its formation, eV": {"r²SCAN": 5.3, "PBEsol": 5.23, "RPBE": 4.76, "spread": "0.54 eV, or 11% of their mean size"}, "r²SCAN migration volume": 1.8, "rates": {"r²SCAN unstable mode, i THz": 3.5, "r²SCAN Vineyard prefactor from form 1, in the fixed cell, THz": 57.0, "prefactor with thermal expansion, as used, THz": 92.0, "log10 of the passages over one such saddle each way, per second, over the number of defects in the lowest form": {"100 °C": {"r²SCAN": -16.2, "PBEsol": -14.8, "RPBE": -13.7, "spread": 2.5}, "300 °C": {"r²SCAN": -5.7, "PBEsol": -4.7, "RPBE": -4.0, "spread": 1.7}, "400 °C": {"r²SCAN": -2.7, "PBEsol": -2.0, "RPBE": -1.4, "spread": 1.3}}}, "log10 of the defect's own diffusion coefficient at 300 °C, in cm²/s": {"r²SCAN": -20.8, "PBEsol": -19.8, "RPBE": -19.0}, "limiting saddle, in r²SCAN": {"moving atoms": [{"element": "Zr", "off the straight line": 0.09, "neighbours": {"Al": "3 at 2.74, 1 at 2.76, 1 at 2.93, 1 at 3.03", "Zr": "1 at 3.32"}, "Bader charge": 0.83, "Bader volume": 20.3}], "structure": {"elements, in order": "Al95Zr31", "positions": [[0.0041, -10.0033, -8.6089], [-1.993, -8.0069, -8.61], [0.1484, -10.078, -4.4594], [-2.1148, -7.8718, -4.4325], [-1.9974, -10.0075, -15.0201], [1.9509, -12.027, -0.0107], [0.0429, -10.0934, 0.0918], [2.0056, -12.0064, -12.9074], [0.0044, -10.0031, -12.8947], [0.0018, -12.007, -10.7708], [0.0155, -12.0227, -6.4308], [4.0088, -10.0055, -8.6167], [2.0079, -7.9973, -8.611], [3.9901, -10.0031, -4.2852], [2.0015, -8.0204, -4.2737], [1.803, -10.1214, -2.1345], [1.9867, -10.0138, -15.0769], [-3.9982, -6.0061, -8.6178], [2.0063, -12.011, -8.6175], [-4.0432, -5.9769, -4.308], [2.0546, -12.0441, -4.3208], [-6.1322, -5.882, -2.1309], [-6.0131, -5.992, -15.0688], [-2.0575, -7.9572, 0.0906], [-4.0383, -5.9848, 0.0129], [-2.0031, -7.9994, -12.9024], [-4.0039, -6.0027, -12.9155], [-4.0006, -8.006, -10.7815], [-4.0088, -8.001, -6.4662], [0.0109, -6.0046, -8.6116], [-1.996, -4.0013, -8.6168], [-0.0068, -6.0185, -4.2861], [-2.0031, -4.0069, -4.2989], [-1.9453, -6.0679, -2.1515], [-2.005, -6.0044, -15.0586], [1.9058, -8.0356, -0.0892], [-0.0038, -6.0722, -0.057], [2.0038, -8.0021, -12.9259], [0.0029, -6.0039, -12.9249], [0.0036, -8.004, -10.7726], [0.0203, -7.9975, -6.4419], [4.0071, -5.9986, -8.6013], [2.0098, -4.0018, -8.6042], [4.0001, -6.0077, -4.2809], [2.0129, -4.0069, -4.2892], [1.9259, -6.0838, -2.1508], [1.9946, -6.0117, -15.103], [5.9983, -7.9967, -0.014], [4.0032, -5.9956, -0.0359], [5.9995, -8.0026, -12.9327], [4.0003, -6.005, -12.9351], [4.0056, -8.0028, -10.7909], [4.0079, -7.997, -6.4282], [-0.0008, -14.0116, -8.6093], [-1.998, -12.0011, -8.5931], [0.0057, -14.0262, -4.3026], [-1.995, -12.0011, -4.2461], [6.1097, -5.8747, -2.1427], [6.0012, -5.9953, -15.1037], [-1.9999, -4.0323, -0.0021], [3.938, -10.0127, -0.024], [-2.0012, -4.0003, -12.9254], [4.0054, -10.0023, -12.9239], [-3.9981, -4.0035, -10.7906], [-3.997, -4.0103, -6.4306], [0.0033, -2.003, -8.611], [6.0054, -8.004, -8.6091], [0.0036, -2.0017, -4.309], [5.9964, -8.0002, -4.295], [-2.0166, -2.0009, -2.1823], [-2.0043, -2.0007, -15.07], [2.0088, -4.011, -0.0187], [-0.0052, -2.0015, 0.0073], [2.0021, -4.0044, -12.9363], [0.0008, -2.0055, -12.9337], [0.0039, -4.002, -10.7908], [0.0086, -4.0002, -6.4218], [-3.9907, -10.0073, -8.5947], [-6.0026, -8.0108, -8.6123], [-3.9851, -9.9901, -4.2437], [-5.9844, -8.0009, -4.3063], [2.036, -1.9865, -2.1717], [1.9989, -2.0057, -15.0788], [-1.8979, -11.935, -0.0992], [-3.9159, -9.985, -0.0435], [-2.0112, -12.0122, -12.9096], [-4.0095, -10.0115, -12.9168], [4.0025, -4.0037, -10.7843], [4.0166, -3.9986, -6.3898], [-6.0189, -7.9779, 0.0007], [-0.0139, -13.947, -0.0236], [-6.0049, -8.0058, -12.9189], [-0.0024, -14.0111, -12.913], [-0.0004, -0.004, -10.7873], [0.0013, -0.0048, -6.4132], [-1.9747, -9.9993, -6.5308], [-2.0014, -10.0084, -10.6413], [-0.0059, -12.0213, -15.1174], [2.0215, -10.0115, -6.5858], [2.005, -10.0028, -10.6476], [-6.0038, -6.0123, -6.586], [-6.0027, -6.0066, -10.6447], [-4.0248, -8.0022, -15.1604], [-4.0317, -7.933, -2.0409], [-1.9912, -5.9939, -6.5855], [-1.9951, -6.0045, -10.6497], [-0.0036, -7.9991, -15.1469], [-0.8623, -8.8991, -2.1918], [2.0014, -6.0003, -6.5595], [2.0056, -6.0003, -10.65], [3.996, -8.006, -15.2073], [4.0012, -8.0067, -2.0487], [6.0135, -6.001, -6.5597], [6.0023, -6.0019, -10.6452], [-3.994, -3.9981, -15.1723], [-4.0015, -4.017, -2.0448], [-1.9982, -2.0064, -6.5796], [-1.9968, -2.0023, -10.6543], [-0.0004, -4.0046, -15.1866], [0.0041, -3.9833, -2.0378], [2.0047, -2.0039, -6.5723], [2.0033, -2.0055, -10.6485], [4.0029, -3.9977, -15.2068], [4.0071, -3.9994, -2.0493], [-0.0043, -0.0033, -15.1769], [0.0009, -0.011, -2.0408]]}}}, "along c": {"the hops in one period of r²SCAN's route, each in some orientation and sense": [8, 8, 4, 6, 7, 7, 5], "limiting hop": {"r²SCAN": 8, "PBEsol": 8, "RPBE": 8}, "migration barrier, eV": {"r²SCAN": 2.96, "PBEsol": 2.78, "RPBE": 2.7, "spread": "0.26 eV, or 9% of their mean size"}, "form 1 isn't on this route, whose barrier from its own lowest form is, in eV": {"r²SCAN": 2.62, "PBEsol": 2.53, "RPBE": 2.38}, "activation energy, with its formation, eV": {"r²SCAN": 6.02, "PBEsol": 5.88, "RPBE": 5.41, "spread": "0.61 eV, or 11% of their mean size"}, "r²SCAN migration volume": 2.2, "rates": {"r²SCAN unstable mode, i THz": 2.3, "r²SCAN Vineyard prefactor from form 1, in the fixed cell, THz": 270.0, "prefactor with thermal expansion, as used, THz": 480.0, "log10 of the passages over one such saddle each way, per second, over the number of defects in the lowest form": {"100 °C": {"r²SCAN": -25.3, "PBEsol": -22.9, "RPBE": -21.8, "spread": 3.5}, "300 °C": {"r²SCAN": -11.3, "PBEsol": -9.8, "RPBE": -9.1, "spread": 2.2}, "400 °C": {"r²SCAN": -7.5, "PBEsol": -6.1, "RPBE": -5.6, "spread": 1.9}}}, "log10 of the defect's own diffusion coefficient at 300 °C, in cm²/s": {"r²SCAN": -25.8, "PBEsol": -24.3, "RPBE": -23.5}, "limiting saddle, in r²SCAN": {"moving atoms": [{"element": "Zr", "off the straight line": 0.18, "neighbours": {"Al": "2 at 2.69, 2 at 2.74, 1 at 3.09", "Zr": "1 at 3.16"}, "Bader charge": 0.79, "Bader volume": 19.8}], "structure": {"elements, in order": "Al95Zr31", "positions": [[-2.1361, -7.8808, -8.4771], [-0.0147, -10.004, -4.3621], [-2.0015, -7.9591, -4.3246], [-2.0075, -10.0041, -2.2456], [-1.9899, -10.0041, -14.9966], [1.9945, -12.0039, 0.0004], [-0.0018, -10.0041, 0.0043], [2.0714, -12.0281, -12.936], [0.0343, -10.0041, -12.8733], [0.1112, -12.123, -10.9718], [-0.211, -11.82, -6.6379], [3.9475, -10.0041, -8.6186], [1.8111, -8.075, -8.6691], [3.9699, -10.0041, -4.3068], [1.9576, -8.0137, -4.3292], [1.9838, -10.0041, -2.2005], [2.0109, -10.0041, -15.0463], [-4.0204, -5.9463, -8.5764], [1.8112, -11.9332, -8.6691], [-4.0372, -5.9791, -4.3077], [1.9575, -11.9944, -4.3292], [-6.0116, -5.9995, -2.1698], [-5.9932, -6.008, -15.0639], [-1.9991, -8.0043, 0.0027], [-4.0001, -6.0057, -0.0004], [-1.9953, -7.9818, -12.8965], [-3.9851, -6.0253, -12.9029], [-3.8471, -8.1613, -10.7167], [-3.9467, -8.0371, -6.407], [-0.0069, -5.9861, -8.6112], [-2.0003, -3.9857, -8.608], [-0.0045, -6.0068, -4.317], [-2.0176, -3.9875, -4.2981], [-2.0074, -5.9991, -2.1968], [-1.9959, -6.0054, -15.0446], [1.9945, -8.0042, 0.0004], [-0.0022, -6.0083, 0.0039], [2.0715, -7.9801, -12.9361], [0.0288, -5.9497, -12.9305], [0.1112, -7.8852, -10.9722], [-0.211, -8.1882, -6.6378], [3.9828, -6.0586, -8.5764], [2.0819, -3.9783, -8.5768], [3.966, -6.0258, -4.3077], [1.9868, -4.0142, -4.3072], [1.9916, -6.0054, -2.1698], [2.01, -5.9969, -15.0639], [6.0016, -7.9984, 0.0001], [4.0031, -5.9992, -0.0004], [6.01, -7.9996, -12.9051], [4.0182, -5.9796, -12.9029], [4.0137, -7.9782, -10.7584], [3.9456, -8.0298, -6.4551], [-0.0069, -14.0221, -8.6112], [-2.136, -12.1273, -8.4772], [-0.0045, -14.0013, -4.317], [-2.0016, -12.0491, -4.3246], [5.9958, -6.0058, -2.1968], [6.0073, -5.9995, -15.0446], [-2.0016, -4.0065, 0.0002], [3.9884, -10.0041, -0.0009], [-1.9932, -4.0053, -12.9051], [4.0308, -10.0041, -12.9202], [-3.9895, -4.0267, -10.7585], [-4.0576, -3.9751, -6.455], [0.0258, -2.0008, -8.5975], [6.003, -8.0192, -8.608], [0.0026, -2.0008, -4.2978], [5.9856, -8.0174, -4.2981], [-2.009, -2.0009, -2.1756], [-1.9955, -2.0008, -15.0474], [2.0054, -3.9988, 0.0011], [0.0049, -2.0008, 0.0026], [2.0223, -3.9928, -12.9061], [0.0162, -2.0009, -12.912], [0.0226, -3.9879, -10.7599], [0.0114, -3.9908, -6.4351], [-3.8067, -10.0041, -8.5391], [-5.9213, -8.0266, -8.5768], [-4.0228, -10.0041, -4.3195], [-6.0164, -7.9907, -4.3072], [1.9997, -2.0008, -2.189], [2.0064, -2.0009, -15.0334], [-1.9991, -12.0038, 0.0027], [-3.9984, -10.0041, -0.0011], [-1.9952, -12.0263, -12.8964], [-4.0201, -10.0041, -12.902], [4.156, -3.8437, -10.7169], [4.0565, -3.9678, -6.407], [-5.9978, -8.0062, 0.0011], [-0.0022, -13.9999, 0.0039], [-5.9809, -8.0121, -12.9061], [0.0288, -14.0583, -12.9305], [0.0226, -0.0138, -10.76], [0.0114, -0.0109, -6.435], [-0.8814, -10.0039, -9.5462], [0.0028, -11.9974, -15.1589], [-0.0153, -12.0004, -2.0489], [1.9422, -10.0041, -6.5897], [2.0478, -10.0041, -10.7306], [-6.0555, -5.9673, -6.5831], [-5.9429, -6.0755, -10.6439], [-3.9872, -8.0113, -15.1694], [-4.0012, -8.0047, -2.0482], [-2.0221, -5.9341, -6.5265], [-1.9825, -6.0039, -10.6516], [0.0028, -8.0107, -15.1589], [-0.0153, -8.0077, -2.0489], [1.9477, -6.0376, -6.5831], [2.0604, -5.9294, -10.6439], [4.0094, -8.0046, -15.1879], [3.9937, -8.0088, -2.0323], [5.9811, -6.0708, -6.5266], [6.0207, -6.001, -10.6517], [-3.9938, -4.0003, -15.1879], [-4.0095, -3.9961, -2.0323], [-2.0167, -2.0009, -6.5741], [-1.9987, -2.0009, -10.641], [-0.0004, -3.9992, -15.1876], [-0.008, -3.9971, -2.0272], [2.0172, -2.0008, -6.5473], [2.0169, -2.0009, -10.6449], [4.016, -3.9936, -15.1694], [4.002, -4.0002, -2.0482], [-0.0004, -0.0025, -15.1876], [-0.008, -0.0046, -2.0272]]}}}}, "for reference, copper's vacancy, calculated alike": {"migration barrier, eV": {"r²SCAN": 0.81, "PBEsol": 0.82, "RPBE": 0.69}, "activation energy, with its formation, eV": {"r²SCAN": 1.96, "PBEsol": 2.07, "RPBE": 1.68}}, "doubts": ["Some of these results are doubtful; see the notes after them."], "notes_on_the_results": {"doubts": ["The potential's search left paths untried or unsettled that might be lower."]}, "run_times": ["r²SCAN relaxation of the crystal, and its stresses in each functional, in our DFT code (8 atoms): 140 s on 16 vCPUs (AMD EPYC).", "r²SCAN relaxation in our DFT code (128 atoms): 16 s on 16 vCPUs (AMD EPYC).", "r²SCAN single point, with a search for lower electronic states, in our DFT code (128 atoms): 191 s on 16 vCPUs (AMD EPYC).", "PBEsol single point, with a search for lower electronic states, in our DFT code, 16 runs (126 to 128 atoms): 12 to 20 s each on one H200.", "RPBE single point, with a search for lower electronic states, in our DFT code, 17 runs (126 to 128 atoms): 13 to 27 s each on one H200.", "r²SCAN vibrations in our DFT code, 5 runs (126 to 128 atoms): 14 to 602 s each on one H200.", "search for forms and paths on a learned potential (126 atoms): 4,745 s on 16 vCPUs (Intel Xeon).", "r²SCAN single points on proposed structures in our DFT code, 8 runs (126 atoms): 99 to 197 s each on 16 vCPUs (AMD EPYC).", "r²SCAN relaxation in our DFT code, 10 runs (126 atoms): 8 to 16 s each on one H200.", "r²SCAN climbing-image elastic band in our DFT code, 7 runs (126 atoms): 20 to 24 s each on one H200.", "r²SCAN climbing-image elastic band in our DFT code (126 atoms): 25 s on one H100.", "r²SCAN single point, with a search for lower electronic states, in our DFT code, 14 runs (126 atoms): 15 to 32 s each on one H200.", "PBEsol single point, with a search for lower electronic states, in our DFT code, 2 runs (126 atoms): 12 to 14 s each on one H100.", "r²SCAN single point, with a search for lower electronic states, in our DFT code, 3 runs (126 atoms): 16 to 19 s each on one H100.", "RPBE single point, with a search for lower electronic states, in our DFT code (126 atoms): 13 s on one H100."]}